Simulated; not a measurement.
{"reaction": "Rh(Me-amd)(CO) + SiH4 → RhH(Me-amd)(SiH3)(CO)", "what": "Oxidative addition in the gas: the metal inserts into the Si–H bond of SiH4.", "abbreviations": {"Me-amd": "N,N'-dimethylacetamidinate, C4H9N2"}, "about": "One reaction of two uncharged molecules in the gas. The first is a precursor for atomic layer or chemical vapour deposition, a fragment of one or the product of its earlier exchanges, and the other a co-reactant, etchant, by-product or radical that it may meet. Such reactions run where doses overlap, and are only analogues of those on a surface. The reaction was listed by rule, so the same pair may react faster in another way, and its molecules may never have been made. Each is taken as a monomer, though some, such as BH3 and many of Al's, dimerise. Formulas show which atoms are joined, and no multiple bonds.", "method": {"program": "PySCF 2.15.1, in Gaussian basis sets with density fitting. Elements beyond Kr have scalar-relativistic core potentials, and lighter ones no relativity.", "search": "The learned potential OrbMol-v2 searched each molecule's shapes, conformers and spins. It sought the path from random guesses with the bonds half made, and by drawing the free molecules together, and followed each saddle down on both sides. Isomers of one complex are taken to interconvert freely.", "structures": "The lowest few forms of each molecule and the lowest path's saddles were relaxed in ωB97X-D3(BJ), in def2-TZVP with def2-SVP on C and H. So were that path's intermediates, and the reactants' complex and the deepest one where the potential binds them by over 34 kJ/mol, in one whole spin. That functional also gave the harmonic vibrations (by finite differences), the dipoles, the Mayer bond orders and the Hirshfeld charges, whose free atoms are spherical, spin-restricted Hartree–Fock ones.", "energies": "Single points on those structures in def2-TZVPD, with no counterpoise correction. ωB97M-V is the main method, and each molecule has the spin that is lowest in it. Open shells are unrestricted, and so is a singlet saddle, pair's complex or molecule with a partly filled d shell, where ωB97X-D3(BJ) finds that lower. Those states were tested for stability only in that functional, from which the others start. The d⁰ molecules of Cr, Ru and Os were tested too, unless a doubt says otherwise, but are taken as open shells only where all four functionals prefer that by 8 kJ/mol or more, since exact exchange favours it. Other singlet molecules are restricted and untested. r²SCAN has no exact exchange, and usually puts barriers too low. Spin–orbit coupling is left out, but for the levels of free O, OH and halogen atoms, which are from separate first-order PBE0 runs in our DFT code.", "thermal_terms": "Ideal gases at 1 bar, of rigid rotors with unscaled harmonic vibrations, each in one conformer. The entropy of modes under about 100 cm⁻¹ is damped by Grimme's formula. All the methods share these terms.", "rates": "Transition-state theory from the free reactants over each saddle, with Eckart's tunnelling. That is in series with their meeting, as hard spheres 5 Å across, and with the products' parting, by detailed balance with such a meeting (or for a single product, with its falling apart at kT/h). They're forward rates, in the limit of high pressure, with any complex in a steady state. An error of 10 kJ/mol changes one eightfold at 300 °C. The shared entropies' error can be tenfold too, and isn't in the spread."}, "known_errors": ["Against measurements on small molecules, ωB97M-V missed three of our five marks. Its reaction enthalpies are off by 7 kJ/mol on average (8%) in 27 cases with no transition metal, which passed, and by 20 (24%) in 14 with one, which missed. Its 16 rates of abstraction are off threefold on average, which passed. Its 12 other rates are off twentyfold, and their changes between like cases by 106%, which missed. The worst are its only two of transition metals: Ti(NMe2)4 with NH3 is ten million times too slow, for no known reason, and Fe(CO)4 with H2, which changes spin, 20,000 times too fast. Its 20 activation energies are off by 7 kJ/mol (42%), which missed. In that order CCSD(T), which lacks that Ti case, is off by 6%, 16%, elevenfold, eightfold and 21%. Four more cases have no calculated rate. Nearly all the rates are of silanes and germanes, and none is of Mo, W, Ru, Rh or Ir, nor of an exchange between centres, a silylation, an addition to an oxo or a transfer of O.", "In 47 random cases with a rate, most of them small, a separate search from other random starts gave one over ten times higher in 1 (2%), by 300,000 times, and over ten times lower in 2.", "DFT refines only the potential's lowest saddle for a stage, unless that fails. "], "molecules": {"Rh(Me-amd)(CO)": {"spin": "singlet", "charges_e": ["Rh +0.21"], "dipole_D": 3.71, "symmetry_number": 1}, "SiH4": {"spin": "singlet", "reacting_bonds": ["Si–H 1.48 Å, order 0.96"], "charges_e": ["Si +0.29"], "dipole_D": 0.0, "symmetry_number": 12}, "RhH(Me-amd)(SiH3)(CO)": {"spin": "singlet", "reacting_bonds": ["Rh–Si 2.29 Å, order 0.92", "Rh–H 1.58 Å, order 0.68"], "charges_e": ["Rh +0.25"], "dipole_D": 4.15, "symmetry_number": 1}}, "the_parted_bond_in_the_product": "Si–H 1.93 Å, order 0.29", "reaction_enthalpy_at_298_K_kJ_mol": {"ωB97M-V": -155.1, "PW6B95-D3(BJ)": -150.9, "PBE0-D3(BJ)": -165.8, "r²SCAN-D4": -179.7, "range": "28.8 kJ/mol, 18% of their mean size", "signs": "agree"}, "of_which_zero_point_kJ_mol": 8.3, "reaction_entropy_at_298_K_J_mol_K": -150.0, "ωB97M-V_reaction_free_energy_at_1_bar_kJ_mol": {"100 °C": -98.8, "200 °C": -83.5, "300 °C": -68.4, "400 °C": -53.4}, "paths": [{"whole_spin": "singlet", "tries": 80, "path": "The lowest found. A lower one may exist.", "stages": [{"no_barrier": "On the potential the free reactants can fall together into the product with no barrier. ωB97X-D3(BJ) single points at 27 places on that approach, from +4 to -176 kJ/mol over those molecules in their lowest spins, show none over 4 kJ/mol, though one between two of them wouldn't show, and that functional and basis tend to bind more than ωB97M-V does."}]}], "rates": {"no_saddle": "The methods enter only by the reaction's free energy, so their agreement says nothing of the rate's error.", "°C": [100, 200, 300, 400], "log10_rate_constant_cm3_per_molecule_and_s": {"hard spheres": [-9.4, -9.3, -9.3, -9.3]}, "ωB97M-V_log10_chance_per_collision": [0.0, 0.0, 0.0, 0.0], "ωB97M-V_limited_at_300_°C_by": "the reactants' meeting, so this is only a ceiling, and the need to line up can make the real rate far lower"}, "doubts": ["A single product has to lose its energy in collisions, so at a reactor's low pressure the rate can be far lower, or the product may fall apart in another way."], "notes_on_the_results": {"doubts": ["In the product the parted bond is only 0.45 Å longer than it was, so some of it remains, as a bridge or as in a σ complex."]}, "run_times": ["search over shapes, conformers and spins, with the learned potential OrbMol-v2, 3 runs (5 to 23 atoms): 13 to 154 s each on 4 vCPUs (AMD EPYC, Intel Xeon).", "ωB97X-D3(BJ) relaxations and vibrations, and single points in four functionals, in PySCF (18 atoms): 2,462 s on 8 vCPUs (AMD EPYC).", "ωB97X-D3(BJ) relaxations and vibrations, and single points in four functionals, in PySCF (5 atoms): 24 s on 4 vCPUs (AMD EPYC).", "ωB97X-D3(BJ) relaxations and vibrations, and single points in four functionals, in PySCF (23 atoms): 2,608 s on 16 vCPUs (AMD EPYC).", "search for a reaction's path, with the learned potential OrbMol-v2 (23 atoms): 1,163 s on 16 vCPUs (AMD EPYC).", "ωB97X-D3(BJ) single points along a path, and a saddle search from its top, in PySCF (23 atoms): 2,316 s on 16 vCPUs (AMD EPYC)."]}